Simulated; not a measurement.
{"series": "Mn in place of Al at the dislocations of Al", "what_changes": "the dislocation", "about": "These values are gathered from the members' own records, and the series may have further members that aren't given here. A pair of members is compared in the methods that have both. The methods disagree on it if two put it in opposite orders, each by more than any stated margin, and it's otherwise too close to tell if one is within that margin. Signs are counted likewise. A percentage is null where the mean size is within the margin. Agreement between methods doesn't show that they're right.", "quantities": [{"quantity": "the binding energy at the best place found, in eV (positive for attraction)", "methods_and_checks": ["Plane-wave PAW DFT, on periodic arrays of dislocations 1 to 4 nm apart. PBEsol relaxed the structures, or RPBE those of Fe, Co and Ni, and the other methods are single points. This kind of calculation narrowly missed its check against measurements. r²SCAN gave 9 of 13 bindings within a factor of 1.5 (median error 18%), while H in Al, N in Fe, O in Ta and Ag in Al were 36 to 70% too weak. Differences between like cases had 13 of 16 signs right, but a median error of 53%, where 50% was allowed. That covers only the hosts Al, Fe, Ni, Cu, Ag, Ta and W."], "members": [{"member": "1/2⟨110⟩ 60° dislocation", "note": "Its record lists doubts.", "PBEsol": 0.24, "r²SCAN": 0.06, "RPBE": 0.15}, {"member": "1/2⟨110⟩ edge dislocation", "PBEsol": 0.19, "r²SCAN": 0.01, "RPBE": 0.09}], "agreement": {"margin": 0.03, "all methods": {"on_each_member's_sign": {"agree": 1, "disagree": 0, "too_close_to_tell": 1}, "on_each_pair's_order": {"agree": 1, "disagree": 0}}, "r²SCAN against PBEsol": {"on_each_member's_sign": {"agree": 1, "disagree": 0, "too_close_to_tell": 1}, "on_each_pair's_order": {"agree": 1, "disagree": 0}, "mean_difference": -0.18, "mean_absolute_difference_as_percent_of_the_mean_size": 83.7, "mean_absolute_difference_in_changes_between_members_as_percent_of_their_mean_size": 0.0}, "RPBE against PBEsol": {"on_each_member's_sign": {"agree": 2, "disagree": 0}, "on_each_pair's_order": {"agree": 1, "disagree": 0}, "mean_difference": -0.095, "mean_absolute_difference_as_percent_of_the_mean_size": 44.2, "mean_absolute_difference_in_changes_between_members_as_percent_of_their_mean_size": 20.0}}}]}